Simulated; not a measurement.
{"material": "amorphous Ge₃₃Sb₁₃S₄₂.₁Se₁₁.₉", "family": "chalcogenide glasses", "design": {"Ge": 33, "As": 0, "Sb": 13, "Si": 0, "Ga": 0, "chalcogens": {"S": 78, "Se": 22}}, "nominal_atomic_percent": {"Ge": 33, "Sb": 13, "S": 42.12, "Se": 11.88}, "method": "One small cell of this glass, which a learned potential quenched from the melt. r²SCAN-D3 in the DFT code relaxed the atoms without spin, in a cell whose volume the potential had set, and HSE06 was run on the result. A gap lies between a cell's highest filled and lowest empty levels at Γ. The gap without tail states leaves about four orbitals per hundred atoms out of each band. The formation energy is from the elements' crystals, with no correction. The quench is many orders of magnitude faster than any real melt's, and the glass has no hydrogen or pores, so a deposited film may be denser or lighter. This composition may crystallise or unmix when it is really melted. In tests r²SCAN-D3 lowered the potential's resting cells by 20 to 75 meV/atom, so the potential's structures are approximate.", "check_against_measurements": "None of these values has been checked against measurements.", "atoms_in_the_cell": {"Ge": 26, "S": 33, "Sb": 10, "Se": 10}, "shows_crystalline_order": false, "formation_energy_ev_per_atom": -0.185, "r2scan_gap_ev": 0.869, "r2scan_gap_without_tail_states_ev": 1.475, "hse06_gap_ev": 1.247, "hse06_gap_without_tail_states_ev": 1.895, "relaxation": {"converged": true, "steps": 21, "energy_change_ev": -5.082, "largest_force_left_ev_per_angstrom": 0.028}, "structure_from_the_learned_potential": {"cubic_cell_side_angstrom": 12.854, "positions_angstrom": {"Ge": [[1.589, 11.11, 2.456], [8.087, 7.259, 2.31], [9.507, 4.08, 2.209], [0.116, 1.412, 9.905], [11.326, 8.756, 4.313], [4.672, 0.42, 3.235], [6.528, 2.908, 9.221], [11.661, 12.019, 12.528], [0.307, 3.901, 2.914], [11.294, 7.124, 8.718], [2.988, 10.283, 4.325], [12.034, 11.44, 2.062], [10.986, 10.729, 9.576], [5.288, 12.389, 7.038], [0.672, 4.899, 10.567], [1.02, 12.25, 7.497], [7.559, 11.299, 3.883], [8.314, 5.399, 8.868], [1.734, 4.886, 1.107], [5.457, 8.821, 0.479], [9.161, 12.262, 12.245], [3.803, 9.11, 7.472], [0.61, 6.074, 5.809], [9.25, 5.984, 5.635], [1.532, 2.701, 4.778], [10.512, 12.662, 3.577]], "S": [[7.663, 6.552, 7.083], [9.771, 6.445, 10.205], [12.828, 5.365, 12.614], [4.816, 2.616, 7.807], [11.159, 5.705, 6.902], [3.678, 12.278, 5.193], [4.677, 9.007, 3.592], [8.906, 4.104, 4.425], [0.556, 6.882, 9.461], [9.014, 7.839, 4.341], [8.889, 11.075, 10.248], [11.023, 9.216, 7.921], [6.261, 5.923, 2.694], [0.391, 0.7, 5.412], [0.164, 0.979, 12.091], [11.335, 2.791, 1.973], [7.742, 3.064, 1.067], [6.412, 5.009, 10.013], [6.062, 8.312, 10.872], [6.986, 0.468, 5.455], [8.596, 12.789, 2.43], [6.56, 1.45, 10.886], [2.551, 6.926, 1.607], [2.112, 10.086, 0.528], [2.022, 9.296, 6.104], [2.526, 0.322, 1.98], [11.659, 12.793, 8.676], [12.083, 3.445, 9.614], [12.375, 10.298, 11.221], [12.301, 5.773, 3.782], [7.655, 9.127, 1.224], [1.338, 3.975, 6.582], [1.979, 1.116, 8.78]], "Sb": [[2.942, 12.192, 12.456], [8.818, 2.069, 11.699], [10.979, 1.866, 5.261], [5.782, 10.676, 10.192], [9.143, 0.268, 6.917], [3.616, 7.491, 10.418], [6.133, 5.001, 0.344], [6.03, 3.116, 5.73], [3.671, 3.359, 0.034], [3.728, 6.722, 3.731]], "Se": [[2.969, 4.21, 10.506], [9.834, 10.981, 5.238], [4.066, 6.838, 7.964], [8.692, 3.092, 8.191], [9.799, 6.147, 1.14], [5.476, 11.374, 12.835], [3.992, 2.772, 4.03], [11.161, 9.254, 1.937], [3.124, 10.08, 9.65], [5.964, 9.968, 6.954]]}}, "structure_relaxed_by_dft": {"cubic_cell_side_angstrom": 12.854, "positions_angstrom": {"Ge": [[1.71, 11.122, 2.511], [8.098, 7.083, 2.003], [9.53, 3.894, 1.971], [0.147, 1.413, 10.149], [11.121, 8.66, 4.34], [4.811, 0.673, 3.187], [6.554, 2.862, 8.758], [11.508, 12.067, 12.656], [0.209, 3.829, 2.954], [11.071, 7.319, 8.676], [3.148, 10.3, 4.501], [12.124, 11.356, 2.113], [10.851, 10.676, 9.831], [5.401, 12.555, 6.953], [0.561, 4.995, 10.703], [0.752, 11.918, 8.095], [7.504, 11.415, 3.615], [8.593, 5.315, 8.772], [1.781, 4.837, 1.251], [5.705, 9.1, 0.57], [8.862, 12.134, 12.501], [3.826, 9.234, 7.865], [0.488, 6.285, 5.625], [9.09, 5.749, 5.407], [1.383, 2.516, 4.824], [10.602, 12.525, 3.659]], "S": [[7.365, 6.049, 6.747], [9.33, 7.222, 9.969], [0.417, 5.975, 12.677], [4.907, 2.849, 7.223], [10.917, 5.876, 6.819], [3.799, 12.431, 5.116], [4.705, 8.798, 3.996], [9.015, 3.814, 4.22], [0.31, 6.766, 9.302], [8.887, 7.609, 4.138], [8.756, 11.159, 10.234], [11.306, 9.454, 7.978], [6.194, 6.028, 2.233], [12.843, 12.121, 5.896], [0.473, 0.624, 12.226], [11.418, 2.743, 1.688], [7.769, 2.902, 0.955], [6.441, 4.906, 9.672], [6.216, 8.517, 10.949], [7.134, 0.27, 5.435], [8.778, 0.208, 2.509], [6.331, 1.465, 10.536], [2.841, 6.651, 2.113], [2.334, 10.143, 0.566], [2.14, 9.601, 6.389], [2.656, 0.346, 2.046], [11.476, 0.003, 9.092], [11.898, 3.38, 10.252], [12.128, 10.154, 11.513], [12.268, 5.807, 3.652], [7.976, 9.121, 1.164], [1.565, 4.316, 6.201], [1.754, 1.239, 8.721]], "Sb": [[3.186, 12.289, 12.563], [8.577, 1.949, 11.587], [11.436, 1.241, 5.63], [5.873, 10.834, 10.071], [9.047, 0.109, 7.072], [4.013, 7.268, 11.016], [5.954, 5.346, 12.459], [5.55, 4.31, 5.174], [3.646, 3.481, 12.662], [3.379, 6.639, 4.514]], "Se": [[2.809, 4.284, 10.314], [9.629, 10.709, 4.926], [4.028, 6.962, 8.376], [8.779, 2.603, 7.886], [9.87, 5.983, 0.927], [5.837, 11.621, 0.026], [3.819, 2.928, 3.649], [11.578, 9.068, 1.98], [3.246, 10.526, 9.8], [5.979, 9.994, 7.239]]}}, "run_times": ["a learned potential's quench at 0.5 K/ps in LAMMPS, 4 melts to a run, 4 runs (399 to 401 atoms): 6,506 to 8,489 s each on 4 vCPUs (AMD EPYC).", "a learned potential's quench of 6 small cells in LAMMPS (78 atoms): 281 s on 4 vCPUs (AMD EPYC).", "r²SCAN-D3 relaxation, 6 runs (78 to 79 atoms): 89 to 433 s each on 16 vCPUs (AMD EPYC).", "r²SCAN-D3 single point, 6 runs (78 to 79 atoms): 8 to 15 s each on 16 vCPUs (AMD EPYC).", "HSE06 single point, 6 runs (78 to 79 atoms): 20 to 29 s each on 16 vCPUs (AMD EPYC)."]}